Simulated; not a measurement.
{"formula": "Fr2AuBr", "space_group": "R-3m", "property": "relaxed structure and formation energy", "method": {"name": "r²SCAN+rVV10", "program": "our DFT code", "known_error": "On compounds with a large volume per atom in our tests, it missed measured formation enthalpies by 0.06 eV per atom and volumes by 1.7% on average."}, "notes": ["A learned potential took the relaxation's first steps, and DFT finished it. No distortion of lower symmetry was looked for, except any that an order of spins or orbitals brings, so the crystal may be unstable against one.", "The values with spin–orbit coupling rest on a further run, with no atom moved. All the others leave it out. In our tests on six compounds, our DFT code and VASP differed by 0.01 eV per atom on average in the coupling's effect on the formation energy.", "The hull is built from a list of measured and predicted phases of these elements, in the same method. Most of those were relaxed by a learned potential and then loosely by DFT, which in a few left the potential's cell as it was.", "The formation energy is relative to bcc Fr (a calculated form, as the solid has never been made), fcc Au and solid Br₂.", "Our list of phases has no other structure of this formula, so none was compared.", "Nearly all the compounds of Fr from which the hull is built are copies of like elements' compounds, so a missing competing phase is likelier than usual.", "Francium has no stable isotope, so this crystal is radioactive.", "In our tests on compounds of Rh, Ir, Pd, Pt or Au with oxygen or a halogen, the gap in r²SCAN+rVV10 was typically 30 to 50% narrower than HSE06's, which may itself be too wide."], "structure": {"cell": {"a": 5.142, "c": 25.501}, "sites": [["Fr", "6c", 0, 0, 0.251], ["Au", "3a", 0, 0, 0], ["Br", "3b", 0, 0, 0.5]], "relaxed_in": "r²SCAN+rVV10", "before_relaxation": {"source": "a guess, made by putting other elements into another crystal's structure, with its cell estimated from like compounds, by learned potentials and a fit to DFT's volumes", "space_group": "R-3m", "cell": {"a": 5.22, "c": 25.695}, "sites": [["Fr", "6c", 0, 0, 0.2512], ["Au", "3a", 0, 0, 0], ["Br", "3b", 0, 0, 0.5]]}}, "values": {"formation_energy_eV_per_atom": -1.049, "energy_above_hull_meV_per_atom": 86, "band_gap_eV": 2.8, "gap_is_direct": false, "least_direct_gap_eV": 3.13, "density_g_per_cm3": 6.17, "volume_Å3_per_atom": 48.67, "magnetic_order": "none", "formation_energy_with_spin_orbit_eV_per_atom": -1.025, "band_gap_with_spin_orbit_eV": 2.72, "least_direct_gap_with_spin_orbit_eV": 3.01, "dimensions_of_bonding": 3, "is_polar": false, "nearest_neighbours_Å": {"Fr–Au": 3.64, "Fr–Br": 3.67}, "neighbours": {"Fr": "3 Au at 3.64 Å and 3 Br at 3.67 Å", "Au": "6 Fr at 3.64 Å [octahedron]", "Br": "6 Fr at 3.67 Å [BrFr₆ octahedron]"}, "lowest_mixture_of_other_formulas": [{"formula": "FrAu", "space_group": "Cmcm", "share_of_atoms": 0.5, "formation_energy_eV_per_atom": -0.277, "structure_is_by_analogy": true}, {"formula": "FrBr", "space_group": "Pm-3m", "share_of_atoms": 0.5, "formation_energy_eV_per_atom": -1.992, "structure_is_by_analogy": true}], "energy_above_that_mixture_meV_per_atom": 86}, "notes_on_the_results": {"notes": ["The relaxed crystal is itself among the listed phases, one built by analogy with a form of Cs₂AuBr.", "No moments survive from a start with parallel spins.", "The band gap is indirect, from a point near k = (0.27, 0.27, 1.5) to the zone-boundary point k = (0, 0, 1.5). The least direct gap lies at the zone-boundary point k = (0, 0, 1.5). Here k is in the reciprocal axes of the conventional cell."]}, "run_times": {"relaxation_and_ground_state": ["The learned potential PET-MAD, first guess at the structure, which DFT may not use (4 atoms): 16 s on 4 vCPUs (AMD EPYC).", "Our DFT code, r²SCAN+rVV10 single point, 2 runs (4 atoms): 16 s (32 k-points) and 41 s (49 k-points, spin-polarised) on 4 vCPUs (Intel Xeon).", "Our DFT code, r²SCAN+rVV10 relaxation, 2 runs (4 atoms): 45 s (242 k-points, 2 steps) and 1.8 min (49 k-points, 10 steps) on 4 vCPUs (Intel Xeon).", "Our DFT code, r²SCAN+rVV10 single point with band energies, 2 runs (4 atoms, 49 k-points): 17 s (bands at 16 k-points) and 19 s (bands at 36 k-points) on 4 vCPUs (Intel Xeon).", "Our DFT code, r²SCAN+rVV10+SOC single point with band energies (4 atoms, 32 k-points, bands at 9 k-points): 57 s on 4 vCPUs (Intel Xeon).", "Together these used 21 vCPU-minutes."]}}